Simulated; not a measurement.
{"formula": "Mg2Ir3PdSn4", "space_group": "P-4m2", "property": "Bader charges", "method": {"name": "r²SCAN, with Bader's analysis of the density", "program": "our DFT code", "known_error": "In our tests on over 100 crystals, our DFT code's and VASP's mean charges of an element differed by 0.01 e in the median, and by about 0.3 e at most, in perchlorates, where our DFT code's match a calculation with all the electrons."}, "notes": ["Sites are numbered by element in the order of the structure's list, and are given only where an element's atoms differ by 0.05 e or more.", "A Bader charge is not an oxidation state: in a salt it's usually smaller, and in an alloy it also counts how the atoms share the space.", "Our own script averages the atoms' charges, and gives any maximum of the density on a bond between two like atoms of a non-metal or metalloid to those atoms.", "Electrons between the atoms, as in an electride, count as an atom's unless the density has a maximum there.", "The values leave out spin–orbit coupling."], "values": {"mean_charges_e": {"Mg": 1.59, "Ir": -1.56, "Pd": -0.49, "Sn": 0.5}, "charges_of_unlike_sites_e": {"Ir1": -0.92, "Ir2": -1.88, "Sn1": 0.61, "Sn2": 0.61, "Sn3": 0.39}, "mean_basin_volumes_Å3": {"Mg": 7.9, "Pd": 20.4, "Ir": 28.7, "Sn": 20.6}}, "structure": {"cell": {"a": 4.183, "c": 11.683}, "sites": [["Mg", "2g", 0, 0.5, 0.273], ["Pd", "1a", 0, 0, 0], ["Ir", "1b", 0.5, 0.5, 0], ["Ir", "2g", 0, 0.5, 0.6426], ["Sn", "1c", 0.5, 0.5, 0.5], ["Sn", "1d", 0, 0, 0.5], ["Sn", "2g", 0, 0.5, 0.8633]], "relaxed_in": "r²SCAN", "starting_structure": "a guess, made by putting other elements into a known structure and scaling its cell"}, "ground_state": {"method": "r²SCAN", "program": "our DFT code", "energy_above_hull_meV_per_atom": 235, "magnetic_order": "none"}, "run_times": {"this_property": ["Our DFT code, r²SCAN single point with Bader charges (10 atoms, 432 k-points): 40 s on 4 vCPUs (AMD EPYC)."]}}